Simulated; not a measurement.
{"property": "cleavage with guests", "host": "Cu", "host_structure": "fcc", "plane": "(1 1 1)", "guest": "Sb on Cu sites", "coverage": "4.52 per nm², which is 1 in 4 of the plane's own cells", "series": ["The cleavage of fcc Cu on (1 1 1), with guests on Cu sites, 1 in 4 cells", "The cleavage of fcc Cu on (1 1 1), with Sb on Cu sites"], "definition": "The guests lie in an ordered sheet at the cut. The work of separation is the energy to part the crystal at a cut, per unit area, and so is the sum of the two new faces' energies. The rigid one moves the two sides apart with no atom relaxed, and the traction is its slope with the opening. The relaxed work's change for each guest is the guest's energy on the new face less that in the crystal, which is the segregation energy in Rice and Wang's theory of embrittlement. A negative one weakens the crystal. The number of guests is fixed, as in a fast fracture, and every cell is neutral. The relaxed work takes them from their lowest form in the crystal to their lowest on a face, and the rigid one parts the crystal as it has relaxed around them. The rigid values are those of one cut. The cut one layer further along, or one that leaves the guests on the other half, can be weaker. Other defects of the same atoms in the crystal, such as an interstitial guest beside a vacancy, weren't searched, and may be lower. The z axis is the plane's normal, so a slab's upper face is (1 1 1).", "method": "r²SCAN in VASP 6.6.1 (a patched build), on 28 sites that are 14.4 Å thick, in a cell of 5.05 × 5.05 Å at 60°, with about 12.5 Å of vacuum once they're apart. The learned potential PET-MAD ranked the plane's cuts, of which r²SCAN's lowest was taken, and searched the clean faces for a reconstruction in this cell. It then relaxed the guest from the faces' outermost Cu sites, and from each sort of Cu site in the crystal, in 22 relaxations. r²SCAN relaxed the lowest forms, and every value and structure here is DFT's. In the crystal the plane's lattice and the cell's lean were held, and its height relaxed on the coarser mesh, so the traction at no opening isn't quite zero. The guest was given no moment of its own in its relaxations. Proposed forms in which a layer peels off, or a whole dense plane of a clean face slides onto other sites, were left out, since in a metastable crystal they begin another phase. The slab's middle, with 4 of its atoms, was held as in the crystal. The rest was relaxed on 36 k-points, and the energy is on 108 k-points, with Methfessel–Paxton smearing of 0.3 eV and, where its faces differ, a dipole correction. A relaxation had that only if the slab has a gap and its two vacuum levels differ by over 1 eV. The closed cell has the same points in the plane, and its cut was opened by lengthening its third vector, with fewer points along that as it opens, which can move the curve's tail by up to 3% of the work. All values are from plane waves to 600 eV and the PAW datasets Cu_GW and Sb_d_GW. Stresses were corrected for the basis's Pulay stress. The clean cells were run without spin. PBEsol, RPBE and r²SCAN+rVV10 repeated the key energies, and the traction at r²SCAN's peak, as single points on its structures, strained to their own lattices, but for r²SCAN+rVV10, which is on r²SCAN's. The other functionals had the starting moments of r²SCAN's magnetic states, and tried no others. Bader's charges are from critic2. Neighbours are listed out to 3.08 Å, or to 1.22 times the nearest one's distance if that is more, and gaps are those on the k-mesh. There is no spin–orbit coupling, zero-point motion or temperature.", "known_errors": "On the cases calculated so far, the main method missed its check against published measurements, most of them taken from abstracts or at second hand: against solutes' measured enthalpies of segregation to elements' surfaces, the sign was right in 63 of 69. The size was off by 85% (0.33 eV) at the median of 30, and typically 1.7 times the measured one, and the order was right in 87% of the pairs whose measurements differ by over 30%. In a few tests, a finer k-mesh, a thicker slab or single points in a second code, our DFT code, moved a guest's change in the relaxed work by about 0.01 eV, or under 1% of its cell's work. A harder search of 9 random cases moved none by over 0.01 eV. Those forms are included, but a face, or a guest on a site, may have a lower one too. The changes in the rigid work and the traction depend far more on the guest's form, and on how it lies to the cut: with N in AlN, two equally low forms give the first as 0.0 and −1.0 eV. ", "change_in_the_relaxed_work_eV_per_guest": {"r2SCAN": -2.09, "PBEsol": -1.91, "RPBE": -1.61, "r2SCAN+rVV10": -2.08}, "agreement_on_that_change": "The methods agree on the sign. They span 0.48 eV, or 25% of their mean size.", "change_in_the_relaxed_work_percent": {"r2SCAN": -48.2, "PBEsol": -42.2, "RPBE": -49.7, "r2SCAN+rVV10": -40.5}, "change_in_the_rigid_work_eV_per_guest": {"r2SCAN": -1.56, "PBEsol": -1.44, "RPBE": -1.22, "r2SCAN+rVV10": -1.56}, "change_in_the_peak_traction_percent": {"r2SCAN": -33.0, "PBEsol": -28.5, "RPBE": -30.7, "r2SCAN+rVV10": -30.3}, "agreement_on_the_traction's_change": "The methods agree on the sign. They span 4.5 percentage points, or 15% of their mean size.", "relaxed_work_of_separation_J_per_m2": {"with_guests": {"r2SCAN": 1.627, "PBEsol": 1.899, "RPBE": 1.119, "r2SCAN+rVV10": 2.22}, "clean": {"r2SCAN": 3.14, "PBEsol": 3.29, "RPBE": 2.22, "r2SCAN+rVV10": 3.72}}, "peak_traction_GPa": {"with_guests": {"r2SCAN": 14.9, "PBEsol": 17.0, "RPBE": 12.0, "r2SCAN+rVV10": 16.8}, "clean": {"r2SCAN": 22.2, "PBEsol": 23.7, "RPBE": 17.3, "r2SCAN+rVV10": 24.0}}, "cut": {"bonds_broken_in_the_cell": "12 Cu–Cu of 2.53 Å", "outermost_atoms": "4 Cu on both faces", "gap_between_its_atomic_planes_ang": 2.06}, "perfect_crystal_r2SCAN": {"space_group": "Fm-3m (225)", "conventional_cell_to_which_the_indices_refer": {"a_ang": 3.573}, "atoms": [{"element": "Cu", "neighbours_ang": "12 Cu at 2.527", "bader_charge_e": 0.0}]}, "guest_in_the_crystal_r2SCAN": {"distance_from_the_cut's_middle_ang": 1.11, "neighbours_ang": "6 Cu at 2.527, 6 Cu at 2.679", "bader_charge_e": 0.15, "expansion_along_the_normal_ang": 0.29, "starts_on_the_coarser_mesh": [{"start": "one of the search's", "ended": "as the one given"}], "structure": {"cell_ang": [[5.053, 0.0, 0.0], [2.527, 4.376, 0.0], [-2.527, -1.459, 14.729]], "atoms_ang": ["Cu 1.263 0.729 1.132", "Cu 2.524 1.457 3.218", "Cu 3.790 2.188 5.278", "Cu 5.052 2.917 7.341", "Cu 6.317 3.647 9.387", "Cu 7.557 4.363 11.447", "Cu 2.503 2.931 1.177", "Cu 3.790 3.650 3.218", "Cu 5.052 4.377 5.283", "Cu 6.317 5.107 7.341", "Cu 7.578 5.837 9.407", "Cu 8.844 6.592 11.447", "Cu 10.107 7.294 13.677", "Cu 3.790 0.702 1.177", "Cu 5.056 1.457 3.218", "Cu 6.317 2.187 5.283", "Cu 7.581 2.917 7.341", "Cu 8.844 3.644 9.407", "Cu 10.130 4.363 11.447", "Cu 11.370 5.106 13.677", "Cu 5.077 2.931 1.177", "Cu 6.317 3.647 3.237", "Cu 7.581 4.377 5.283", "Cu 8.844 5.106 7.346", "Cu 10.109 5.837 9.407", "Cu 11.370 6.565 11.492", "Cu 12.634 7.294 13.677", "Sb 8.844 5.106 13.677"]}}, "guest_on_a_face_r2SCAN": {"face": "upper", "height_over_the_host's_outermost_atom_ang": 0.8, "neighbours_ang": "6 Cu at 2.651, 3 Cu at 3.172", "bader_charge_e": 0.0, "work_function_eV": {"upper_face": 4.53, "lower_face": 4.86}, "starts_on_the_coarser_mesh": [{"start": "one of the search's", "ended": "as the one given"}], "structure": {"cell_ang": [[5.053, 0.0, 0.0], [2.527, 4.376, 0.0], [0.0, 0.0, 24.9]], "atoms_ang": ["Cu 1.263 0.729 6.290", "Cu 2.526 1.458 8.333", "Cu 3.790 2.188 10.383", "Cu 5.053 2.917 12.439", "Cu 6.317 3.647 14.518", "Cu 7.592 4.383 16.564", "Cu 2.527 2.917 6.291", "Cu 3.790 3.647 8.333", "Cu 5.053 4.376 10.385", "Cu 6.317 5.106 12.439", "Cu 7.584 5.833 14.493", "Cu 8.843 6.550 16.564", "Cu 10.107 7.294 18.586", "Cu 3.790 0.729 6.291", "Cu 5.054 1.458 8.333", "Cu 6.317 2.188 10.385", "Cu 7.580 2.917 12.439", "Cu 8.843 3.651 14.493", "Cu 10.094 4.383 16.564", "Cu 11.370 5.106 18.586", "Cu 5.053 2.917 6.291", "Cu 6.317 3.647 8.334", "Cu 7.580 4.376 10.385", "Cu 8.843 5.106 12.439", "Cu 10.103 5.833 14.493", "Cu 11.370 6.564 16.520", "Cu 12.633 7.294 18.586", "Sb 8.843 5.106 19.388"]}}, "clean_slab_r2SCAN": {"work_function_eV": 4.85, "largest_move_from_the_crystal's_sites_ang": 0.03}, "rigid_opening_with_guests_r2SCAN": {"columns": ["opening_ang", "energy_J_per_m2", "traction_GPa"], "rows": ["0 | 0.0 | -0.28", "0.25 | 0.187 | 12.6", "0.45 | 0.469 | 14.9", "0.65 | 0.76 | 14.1", "0.9 | 1.083 | 11.6", "1.4 | 1.531 | 6.5", "2.2 | 1.849 | 2.13", "apart | 2.021 | –"]}, "rigid_opening_clean_r2SCAN": {"columns": ["opening_ang", "energy_J_per_m2", "traction_GPa"], "rows": ["0 | 0.0 | -0.19", "0.25 | 0.274 | 18.7", "0.45 | 0.694 | 22.2", "0.65 | 1.133 | 21.2", "0.9 | 1.622 | 17.8", "1.4 | 2.318 | 10.5", "2.2 | 2.866 | 4.09", "apart | 3.148 | –"]}, "run_times": ["r²SCAN relaxation of the crystal, in VASP (1 atoms): 227 s on 16 vCPUs (AMD EPYC).", "a search of cuts and their faces on the learned potential PET-MAD (7 atoms): 66 s on 16 vCPUs (Intel Xeon).", "r²SCAN relaxation of a slab, in VASP (7 atoms): 104 s on 16 vCPUs (AMD EPYC).", "r²SCAN relaxation of a slab, from a shake, in VASP (7 atoms): 236 s on 16 vCPUs (AMD EPYC).", "a search of faces in a wider cell on the learned potential PET-MAD (28 atoms): 185 s on 16 vCPUs (AMD EPYC).", "r²SCAN relaxation of a slab, in VASP, 2 runs (28 atoms): 208 to 554 s each on 32 vCPUs (AMD EPYC).", "r²SCAN relaxation of a slab, from a shake, in VASP (28 atoms): 1,334 s on 32 vCPUs (AMD EPYC).", "a search of a guest's sites on the learned potential PET-MAD (28 atoms): 151 s on 16 vCPUs (AMD EPYC).", "r²SCAN single point of the closed cell, in VASP, 3 runs (28 atoms): 262 to 1,453 s each on 32 vCPUs (AMD EPYC, Intel Xeon).", "r²SCAN single point of a slab, in VASP, 4 runs (28 atoms): 342 to 851 s each on 32 vCPUs (AMD EPYC, Intel Xeon).", "r²SCAN single point of a partly opened cut, in VASP, 12 runs (28 atoms): 322 to 696 s each on 32 vCPUs (AMD EPYC, Intel Xeon).", "PBEsol relaxation of the crystal, in VASP (1 atoms): 38 s on 16 vCPUs (AMD EPYC).", "PBEsol single point of the closed cell, in VASP, 2 runs (28 atoms): 480 to 690 s each on 32 vCPUs (AMD EPYC).", "PBEsol single point of a slab, in VASP, 4 runs (28 atoms): 281 to 469 s each on 32 vCPUs (AMD EPYC).", "PBEsol single point of a partly opened cut, in VASP, 2 runs (28 atoms): 206 to 333 s each on 32 vCPUs (AMD EPYC).", "RPBE relaxation of the crystal, in VASP (1 atoms): 43 s on 16 vCPUs (AMD EPYC).", "RPBE single point of the closed cell, in VASP, 2 runs (28 atoms): 441 to 476 s each on 32 vCPUs (AMD EPYC).", "RPBE single point of a slab, in VASP, 4 runs (28 atoms): 289 to 454 s each on 32 vCPUs (AMD EPYC).", "RPBE single point of a partly opened cut, in VASP, 2 runs (28 atoms): 268 to 399 s each on 32 vCPUs (AMD EPYC, Intel Xeon).", "r²SCAN+rVV10 single point of the closed cell, in VASP, 2 runs (28 atoms): 974 to 982 s each on 32 vCPUs (AMD EPYC).", "r²SCAN+rVV10 single point of a slab, in VASP, 4 runs (28 atoms): 476 to 772 s each on 32 vCPUs (AMD EPYC, Intel Xeon).", "r²SCAN+rVV10 single point of a partly opened cut, in VASP, 2 runs (28 atoms): 415 to 475 s each on 32 vCPUs (AMD EPYC, Intel Xeon).", "r²SCAN relaxation of the crystal with its guest, in VASP (28 atoms): 529 s on 32 vCPUs (AMD EPYC)."]}